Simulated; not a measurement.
{"formula": "NaLa3GeS7", "space_group": "P6_3", "property": "effective masses", "method": {"name": "r²SCAN without spin–orbit coupling or phonons, as the bare bands' conductivity masses, averaged over each edge's carriers at 300 K", "program": "The DFT code and BoltzTraP2 26.3.1", "known_error": "In our tests against HSE06 with spin–orbit coupling, r²SCAN's mean masses were 8% off for the electrons of 12 semiconductors and 13% off for the holes of nine, which were mostly too light."}, "notes": ["A carrier's mass is the harmonic mean over directions.", "The distance to the next band is the least at one k-point, among the states within 0.1 eV of the edge.", "The remaining notes are on the crystal's structure and ground state.", "The gap in r²SCAN is typically 20 to 30% too narrow, by our tests."], "structure": {"cell": {"a": 10.472, "c": 5.888}, "sites": [["Na", "2a", 0, 0, 0], ["La", "6c", 0.1247, 0.3599, 0.2655], ["Ge", "2b", "1/3", "2/3", 0.8506], ["S", "2b", "1/3", "2/3", 0.4795], ["S", "6c", 0.0878, 0.2546, 0.7486], ["S", "6c", 0.1109, 0.5897, 0.0003]], "relaxed_in": "r²SCAN", "starting_structure": "a guess, made by putting other elements into another crystal's structure, and relaxing or resizing it with learned potentials"}, "values": {"electron_mass_mₑ": 1.2, "electron_masses_by_direction_mₑ": {"in the ab plane": 2.0, "along c": 0.7}, "electron_density_of_states_mass_mₑ": 2.0, "effective_density_of_conduction_states_at_300_K_per_cm3": 7.3e+19, "conduction_bottom_at": "K", "distance_to_the_next_conduction_band_eV": 0.21, "hole_mass_mₑ": 1.3, "hole_masses_by_direction_mₑ": {"in the ab plane": 1.8, "along c": 0.78}, "hole_density_of_states_mass_mₑ": 1.4, "effective_density_of_valence_states_at_300_K_per_cm3": 4.1e+19, "valence_top_at": "Γ", "distance_to_the_next_valence_band_eV": 0.0}, "ground_state": {"method": "r²SCAN", "program": "dft", "energy_above_hull_meV_per_atom": 0, "magnetic_order": "none"}, "run_times": {"this_property": ["r²SCAN single point with band energies, 6 runs (24 atoms, 36 k-points): from 10 s (bands at 16 k-points) to 2.6 min (bands at 320 k-points) on 16 vCPUs, summing to 10 min.", "BoltzTraP2, band interpolation and Boltzmann transport (24 atoms, 8 bands, 520 irreducible k-points): 12 s on 4 vCPUs (AMD EPYC).", "Together these used 2.7 vCPU-hours."]}}